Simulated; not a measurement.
{"series": "Adsorption of the hydrogen halides on hydroxylated β-Ga₂O₃(010), with 5.8 terminal OH and 5.8 bridging OH per nm²", "what_changes": "the halogen", "about": "These values are gathered from the members' own records, and the series may have further members that aren't given here. A pair of members is compared in the methods that have both. The methods disagree on it if two put it in opposite orders, each by more than any stated margin, and it's otherwise too close to tell if one is within that margin. Signs are counted likewise. A percentage is null where the mean size is within the margin. Agreement between methods doesn't show that they're right.", "quantities": [{"quantity": "adsorption energy, in eV", "methods_and_checks": ["Plane-wave PAW DFT, with one adsorbate in a periodic slab's cell. A learned potential proposed the poses, r²SCAN+rVV10 relaxed the best, and the other functionals took its lowest structure, which they relaxed again on metals and left as it was elsewhere, so another form may be lower in them. Each value is for the lowest structure found in which the adsorbate stays whole, counted from the clean slab and the free adsorbate, and is negative for binding. A member that reacted in every start, or in effect in its lowest structure, is missing. Reactions weren't searched for and no barrier was calculated, so a member with no remark on a lower product may be only metastable too. Members can also differ in their cell, as each one's coverage shows, and unlike surfaces in their slab's thickness and in how fully they're ended."], "members": [{"member": "HF", "note": "0.7 per nm²; hydrogen-bonded; counted from a metastable form of the clean slab; the search also met a lower product of a reaction, at -1.23 eV in r²SCAN+rVV10; its class is unchecked against measurements", "r²SCAN+rVV10": -0.86, "rev-vdW-DF2": -0.78, "RPBE-D3": -0.69, "HSE06-D3": -0.8, "ωB97M-V": -0.74}, {"member": "HCl", "note": "0.7 per nm²; hydrogen-bonded; counted from a metastable form of the clean slab; the search also met a lower product of a reaction, at -1.44 eV in r²SCAN+rVV10; its class is unchecked against measurements", "r²SCAN+rVV10": -0.54, "rev-vdW-DF2": -0.48, "RPBE-D3": -0.48, "HSE06-D3": -0.53, "ωB97M-V": -0.41}, {"member": "HBr", "note": "0.7 per nm²; hydrogen-bonded; counted from a metastable form of the clean slab; the search also met a lower product of a reaction, at -1.54 eV in r²SCAN+rVV10; its class is unchecked against measurements", "r²SCAN+rVV10": -0.4, "rev-vdW-DF2": -0.31, "RPBE-D3": -0.33, "HSE06-D3": -0.38, "ωB97M-V": -0.36}], "agreement": {"margin": 0.05, "all methods": {"on_each_member's_sign": {"agree": 3, "disagree": 0}, "on_each_pair's_order": {"agree": 2, "disagree": 0, "too_close_to_tell": 1}}, "rev-vdW-DF2 against r²SCAN+rVV10": {"on_each_member's_sign": {"agree": 3, "disagree": 0}, "on_each_pair's_order": {"agree": 3, "disagree": 0}, "mean_difference": 0.0767, "mean_absolute_difference_as_percent_of_the_mean_size": 12.8, "mean_absolute_difference_in_changes_between_members_as_percent_of_their_mean_size": 6.5}, "RPBE-D3 against r²SCAN+rVV10": {"on_each_member's_sign": {"agree": 3, "disagree": 0}, "on_each_pair's_order": {"agree": 3, "disagree": 0}, "mean_difference": 0.1, "mean_absolute_difference_as_percent_of_the_mean_size": 16.7, "mean_absolute_difference_in_changes_between_members_as_percent_of_their_mean_size": 23.9}, "HSE06-D3 against r²SCAN+rVV10": {"on_each_member's_sign": {"agree": 3, "disagree": 0}, "on_each_pair's_order": {"agree": 3, "disagree": 0}, "mean_difference": 0.03, "mean_absolute_difference_as_percent_of_the_mean_size": 5.0, "mean_absolute_difference_in_changes_between_members_as_percent_of_their_mean_size": 10.9}, "ωB97M-V against r²SCAN+rVV10": {"on_each_member's_sign": {"agree": 3, "disagree": 0}, "on_each_pair's_order": {"agree": 2, "disagree": 0, "too_close_to_tell": 1}, "mean_difference": 0.0967, "mean_absolute_difference_as_percent_of_the_mean_size": 16.1, "mean_absolute_difference_in_changes_between_members_as_percent_of_their_mean_size": 19.6}}}]}